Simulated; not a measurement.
{"material": "I4/mcm Ba₃TiS₅(001) on Pnma SrHfO₃(010)", "family": "junctions of semiconductors and insulators", "design": {"substrate": "SrHfO3", "film": "Ba3TiS5", "fit": 1}, "method": "One abrupt interface between two stoichiometric slabs in vacuum, at 0 K, with the film strained to the substrate. Each crystal was relaxed beforehand in r²SCAN+rVV10 in VASP. The learned potential PET-MAD ranked its faces and endings, and with D3 chose the arrangement, and but for a ferromagnet set the film's thinning and inner displacements and each slab's far face, which DFT holds as they are. r²SCAN+rVV10 in our DFT code (PAW, 480 eV, dipole correction) relaxed up to 6 Å on each side of the interface, and the same atoms of each slab alone, for up to three pairs of endings. The values are those of the pair with the highest work of separation less what its two cuts cost in the potential. Band edges are those of the unstrained bulk crystals in HSE06, plus any spin–orbit shift from r²SCAN in VASP, lined up by the atoms' potentials in each slab's middle, and followed to the interface along any field there.", "check_against_measurements": {"summary": "The valence offsets were compared with published measurements on 103 pairs, whatever face was measured, and the conduction offsets on 40, many of them derived from measured gaps. They were 0.91 and 0.93 eV off (root mean square). Half of the valence offsets were within 0.38 eV, but 19 missed by over 1 eV, and the worst by 3.9 eV. Sorted afterwards, those with a face that is said to be made neutral by a partly filled plane, or with a warning of a field, did no better than predicting no change, and those with a gap of over 6 eV were about 1.2 eV off. The work and the dipole are unchecked. About a fifth of the library was added after this comparison: most of its magnets, ordered alloys and semimetals, every crystal of over 24 atoms, and those with Pr, Nd or a noble gas.", "properties": {"valence offset": {"bar": "missed, with a mean error in a change of 0.92 eV, against a bar of 0.35 and 1.76 for predicting no change", "least_change_taken_as_resolved": "0.95 eV"}, "conduction offset": {"bar": "missed, with a mean error in a change of 0.70 eV, against a bar of 0.35 and 1.42 for predicting no change", "least_change_taken_as_resolved": "0.95 eV"}}}, "known_limit": "An outer plane is only partly filled on Ba₃TiS₅(001) (which keeps Ba₂S of a plane of Ba₄S₂). Such a face's bare levels may be far from a real surface's, and so may the line-up where the crystals hardly bond. The comparison with measurements didn't count these among its partly filled polar planes. Where a line on other endings gives only their values, their warnings weren't printed. Such an ending may have a field, charge in its bands, next to no gap or rearranged atoms, as about half of those in a test of junctions did. Our DFT code often warns that a k-mesh, which is shifted off Γ, lacks the crystal's symmetry. For 107 bulk crystals with that warning, the HSE06 gaps were within 0.1 eV of VASP's. Its effect on the slabs is untested.", "warnings": ["Nothing tests whether the two crystals would react, or whether this interface could be grown. Other faces, endings or oxygen contents can give very different values."], "substrate": {"formula": "SrHfO3", "space_group": "Pnma", "lattice_lengths_A": [5.779, 8.146, 5.761], "face": "(010)", "cells_in_the_ending": 1, "outer_planes_before_relaxing": "Hf₂O₂, O₂ at 0.6 Å, Sr₂O₂ at 2.3 Å", "hse06_gap_eV": 5.74, "spin_orbit_coupling_included": true, "bare_ionisation_energy_eV": 6.79, "bare_electron_affinity_eV": 1.04}, "film": {"formula": "Ba3TiS5", "space_group": "I4/mcm", "lattice_lengths_A": [8.427, 8.427, 13.868], "face": "(001)", "cells_in_the_ending": 1, "outer_planes_before_relaxing": "Ba₂S, S₄ at 2.1 Å", "hse06_gap_eV": 2.2, "spin_orbit_coupling_included": true, "bare_ionisation_energy_eV": 5.1, "bare_electron_affinity_eV": 2.89}, "fit": "1 cell of Ba₃TiS₅(001) on 2 of SrHfO₃(010), with [100] along [101], in 66.6 Å² and 154 atoms; the film is strained by −3.0% and −3.3% in the plane and +3.1% along its normal", "values": {"valence_offset_eV": 3.3, "conduction_offset_eV": -0.23, "work_of_separation_J_per_m2": 0.95, "shortest_distance_across_A": 2.43, "interface_dipole_eV": 1.61, "alignment": "straddling (type I), with the lower conduction edge in Ba₃TiS₅ and the higher valence edge in Ba₃TiS₅"}, "standard_errors": {}, "definitions": {"valence_offset_eV": "The film's valence edge less the substrate's.", "conduction_offset_eV": "The film's conduction edge less the substrate's.", "work_of_separation_J_per_m2": "The energy to part the interface into two relaxed slabs, with the film still strained.", "shortest_distance_across_A": "The shortest distance between an atom of the substrate and one of the film.", "interface_dipole_eV": "How far joining raises the film's levels against the substrate's, from where a common vacuum level puts them."}, "search": ["the learned potential PET-MAD, with D3's dispersion, relaxed 32 placings of 2 pairs of endings, and has a work of separation of 0.91 J/m² for this one", "SrHfO₃ ends, before relaxing and in one cell of its face, in Hf₂O₂, O₂ at 0.6 Å, Sr₂O₂ at 2.3 Å", "Ba₃TiS₅ ends, before relaxing and in one cell of its face, in Ba₂S, S₄ at 2.1 Å"], "other_endings": ["in the same DFT with SrHfO₃ ending in Sr₂O₂, Hf₂O₂ at 1.9 Å, O₂ at 2.3 Å, which ranks 0.32 J/m² behind: valence offset +2.22 eV, conduction offset −1.32 eV, dipole +2.04 eV and work of separation 0.62 J/m²"], "bonding": "shortest distance across 2.43 Å (S–Hf, the film's atom first); contacts within 1.17 times their covalent radii and 0.7 Å of both atoms' shortest: S–Hf 1.5 per nm² at 2.43 Å, Ba–O 9.0 per nm² at 2.70–3.27 Å", "structure": {"cell_A": [[5.761, 5.779, 0.0], [-5.761, 5.779, 0.0], [0.0, 0.0, 57.6]], "symbols": "Sr Sr O O O O Hf Hf O O Sr Sr O O O O Hf Hf O O Sr Sr O O O O Hf Hf O O Sr Sr O O O O Hf Hf O O Sr Sr O O O O Hf Hf O O Sr Sr O O O O Hf Hf O O Sr Sr O O O O Hf Hf O O Sr Sr O O O O Hf Hf O O Sr Sr O O O O Hf Hf O O Sr Sr O O O O Hf Hf O O Ba Ba S S S S S Ba Ba Ti Ti S S S S Ba Ba Ba Ba S S S S S S Ba Ba Ti Ti S S S S Ba Ba Ba Ba S S S S S S Ba Ba Ti Ti S S S S Ba Ba S", "substrate_atoms": 100, "positions_from_the_learned_potential_A": [[-2.76, 6.0, 7.33], [-0.11, 3.11, 7.34], [-2.52, 8.51, 7.2], [5.4, 5.62, 7.19], [1.18, 1.71, 8.96], [1.71, 4.6, 8.96], [0.01, 0.02, 9.19], [2.87, 2.91, 9.19], [-1.18, 9.86, 9.48], [-1.69, 6.97, 9.48], [2.9, 5.63, 11.29], [-0.02, 8.52, 11.29], [2.5, 2.99, 11.27], [-5.38, 5.88, 11.27], [-1.62, 7.04, 13.01], [-1.26, 9.93, 13.01], [-2.88, 8.67, 13.3], [0.0, 0.0, 13.3], [1.62, 4.52, 13.6], [1.26, 1.63, 13.6], [-2.91, 5.92, 15.34], [0.03, 3.03, 15.34], [-2.49, 8.59, 15.34], [5.37, 5.7, 15.34], [1.26, 1.63, 17.09], [1.62, 4.52, 17.09], [0.0, 0.0, 17.38], [-2.88, 8.67, 17.38], [-1.26, 9.93, 17.67], [-1.62, 7.04, 17.67], [2.91, 5.64, 19.41], [-0.03, 8.53, 19.41], [2.49, 2.97, 19.41], [-5.37, 5.86, 19.41], [-1.61, 7.05, 21.1], [-1.24, 9.92, 21.37], [-2.9, 8.63, 21.41], [-5.72, 5.78, 21.44], [1.66, 4.54, 21.73], [1.16, 1.72, 21.54], [-2.82, 5.72, 23.7], [0.03, 3.02, 23.38], [-2.73, 8.29, 23.49], [-0.15, 0.33, 23.54], [-4.32, 7.22, 25.98], [1.42, 4.26, 24.97], [5.71, 5.81, 25.45], [2.86, 2.89, 25.39], [4.28, 4.35, 25.35], [-1.41, 7.24, 25.7], [3.0, 6.0, 7.33], [-0.11, 8.89, 7.34], [-2.52, 2.73, 7.2], [-0.36, 5.62, 7.19], [1.18, 7.49, 8.96], [-4.06, 4.6, 8.96], [0.01, 5.8, 9.19], [-2.9, 2.91, 9.19], [-1.18, 4.08, 9.48], [4.07, 6.97, 9.48], [-2.86, 5.63, 11.29], [-0.02, 2.74, 11.29], [2.5, 8.77, 11.27], [0.39, 5.88, 11.27], [4.14, 7.04, 13.01], [-1.26, 4.15, 13.01], [2.88, 8.67, 13.3], [0.0, 5.78, 13.3], [-4.14, 4.52, 13.6], [1.26, 7.41, 13.6], [2.85, 5.92, 15.34], [0.03, 8.81, 15.34], [-2.49, 2.81, 15.34], [-0.39, 5.7, 15.34], [1.26, 7.41, 17.09], [-4.14, 4.52, 17.09], [0.0, 5.78, 17.38], [2.88, 8.67, 17.38], [-1.26, 4.15, 17.67], [4.14, 7.04, 17.67], [-2.85, 5.64, 19.41], [-0.03, 2.75, 19.41], [2.49, 8.75, 19.41], [0.39, 5.86, 19.41], [4.09, 7.01, 21.21], [-1.24, 4.12, 21.17], [2.85, 8.66, 21.42], [-0.0, 5.78, 21.47], [-4.08, 4.59, 21.75], [1.23, 7.45, 21.74], [2.87, 5.83, 23.5], [-0.06, 8.57, 23.66], [-2.47, 2.9, 23.5], [-0.4, 5.72, 23.47], [1.47, 7.2, 25.04], [1.41, 10.11, 25.3], [0.1, 5.74, 25.61], [2.89, 8.64, 25.41], [-1.49, 4.32, 25.83], [4.29, 7.22, 25.91], [2.17, 2.98, 49.21], [-2.06, 4.0, 49.15], [0.36, 4.78, 50.41], [-0.26, 2.54, 47.13], [-2.38, 6.45, 47.21], [1.86, 8.3, 47.0], [3.65, 4.32, 46.95], [0.82, 5.36, 45.47], [-5.0, 5.3, 45.43], [-2.14, 8.2, 45.77], [-2.07, 2.46, 45.74], [1.92, 2.44, 44.29], [-2.07, 4.2, 44.31], [-0.4, 8.16, 44.32], [3.67, 6.52, 44.27], [1.83, 8.22, 42.13], [-0.27, 2.45, 42.13], [3.65, 4.28, 42.13], [-2.1, 6.38, 42.13], [-4.98, 5.33, 42.13], [0.78, 5.33, 42.14], [-0.35, 8.22, 39.95], [3.65, 6.47, 39.95], [1.9, 2.44, 39.95], [-2.1, 4.2, 39.95], [-4.98, 5.33, 38.56], [0.78, 5.33, 38.56], [-2.1, 2.44, 38.56], [-2.1, 8.22, 38.56], [1.9, 8.22, 37.17], [3.66, 4.2, 37.17], [-0.35, 2.44, 37.17], [-2.1, 6.47, 37.17], [1.83, 2.44, 34.99], [-0.27, 8.23, 34.99], [-2.11, 4.28, 34.99], [3.66, 6.38, 34.99], [0.78, 5.33, 34.98], [-4.98, 5.33, 34.99], [-0.37, 2.49, 32.84], [-2.08, 6.49, 32.85], [1.94, 8.13, 32.82], [3.61, 4.21, 32.85], [0.8, 5.39, 31.43], [-5.01, 5.29, 31.68], [-2.13, 8.24, 31.44], [-2.08, 2.38, 31.37], [1.81, 2.3, 30.09], [-2.22, 4.2, 30.03], [-0.36, 8.24, 30.12], [3.96, 6.44, 30.0], [-0.34, 2.73, 28.0], [-2.13, 6.51, 28.18], [0.79, 5.56, 27.93]], "relaxed_positions_A": [[-2.76, 6.0, 7.33], [-0.11, 3.11, 7.34], [-2.52, 8.51, 7.2], [5.4, 5.62, 7.19], [1.18, 1.71, 8.96], [1.71, 4.6, 8.96], [0.01, 0.02, 9.19], [2.87, 2.91, 9.19], [-1.18, 9.86, 9.48], [-1.69, 6.97, 9.48], [2.9, 5.63, 11.29], [-0.02, 8.52, 11.29], [2.5, 2.99, 11.27], [-5.38, 5.88, 11.27], [-1.62, 7.04, 13.01], [-1.26, 9.93, 13.01], [-2.88, 8.67, 13.3], [0.0, 0.0, 13.3], [1.62, 4.52, 13.6], [1.26, 1.63, 13.6], [-2.91, 5.92, 15.34], [0.03, 3.03, 15.34], [-2.49, 8.59, 15.34], [5.37, 5.7, 15.34], [1.26, 1.63, 17.09], [1.62, 4.52, 17.09], [0.0, 0.0, 17.38], [-2.88, 8.67, 17.38], [-1.26, 9.93, 17.67], [-1.62, 7.04, 17.67], [2.91, 5.64, 19.41], [-0.03, 8.53, 19.41], [2.49, 2.97, 19.41], [-5.37, 5.86, 19.41], [-1.61, 7.06, 21.1], [-1.24, 9.93, 21.37], [-2.9, 8.63, 21.42], [-5.72, 5.79, 21.45], [1.66, 4.54, 21.72], [1.17, 1.73, 21.53], [-2.82, 5.73, 23.7], [0.03, 3.03, 23.39], [-2.75, 8.29, 23.49], [-0.14, 0.35, 23.54], [-4.3, 7.22, 25.99], [1.42, 4.27, 24.98], [5.72, 5.81, 25.45], [2.87, 2.9, 25.4], [4.28, 4.37, 25.31], [-1.4, 7.26, 25.68], [3.0, 6.0, 7.33], [-0.11, 8.89, 7.34], [-2.52, 2.73, 7.2], [-0.36, 5.62, 7.19], [1.18, 7.49, 8.96], [-4.06, 4.6, 8.96], [0.01, 5.8, 9.19], [-2.9, 2.91, 9.19], [-1.18, 4.08, 9.48], [4.07, 6.97, 9.48], [-2.86, 5.63, 11.29], [-0.02, 2.74, 11.29], [2.5, 8.77, 11.27], [0.39, 5.88, 11.27], [4.14, 7.04, 13.01], [-1.26, 4.15, 13.01], [2.88, 8.67, 13.3], [0.0, 5.78, 13.3], [-4.14, 4.52, 13.6], [1.26, 7.41, 13.6], [2.85, 5.92, 15.34], [0.03, 8.81, 15.34], [-2.49, 2.81, 15.34], [-0.39, 5.7, 15.34], [1.26, 7.41, 17.09], [-4.14, 4.52, 17.09], [0.0, 5.78, 17.38], [2.88, 8.67, 17.38], [-1.26, 4.15, 17.67], [4.14, 7.04, 17.67], [-2.85, 5.64, 19.41], [-0.03, 2.75, 19.41], [2.49, 8.75, 19.41], [0.39, 5.86, 19.41], [4.1, 7.01, 21.2], [-1.24, 4.13, 21.16], [2.86, 8.66, 21.43], [0.0, 5.78, 21.47], [-4.08, 4.58, 21.74], [1.23, 7.45, 21.73], [2.88, 5.83, 23.51], [-0.06, 8.56, 23.65], [-2.47, 2.89, 23.49], [-0.39, 5.73, 23.47], [1.47, 7.2, 25.05], [1.4, 10.11, 25.26], [0.11, 5.74, 25.62], [2.88, 8.65, 25.41], [-1.5, 4.34, 25.79], [4.3, 7.24, 25.88], [2.16, 2.98, 49.23], [-2.07, 4.0, 49.17], [0.35, 4.78, 50.42], [-0.26, 2.54, 47.14], [-2.38, 6.45, 47.23], [1.85, 8.3, 47.01], [3.64, 4.32, 46.97], [0.81, 5.36, 45.49], [-5.01, 5.3, 45.45], [-2.15, 8.2, 45.78], [-2.08, 2.46, 45.76], [1.91, 2.44, 44.3], [-2.08, 4.2, 44.33], [-0.41, 8.17, 44.34], [3.67, 6.52, 44.29], [1.82, 8.22, 42.15], [-0.28, 2.45, 42.15], [3.64, 4.28, 42.15], [-2.11, 6.38, 42.15], [-4.99, 5.33, 42.15], [0.77, 5.33, 42.16], [-0.36, 8.22, 39.97], [3.64, 6.47, 39.97], [1.9, 2.44, 39.97], [-2.1, 4.2, 39.97], [-4.99, 5.33, 38.58], [0.77, 5.33, 38.58], [-2.11, 2.44, 38.58], [-2.11, 8.22, 38.58], [1.9, 8.22, 37.19], [3.65, 4.2, 37.19], [-0.36, 2.44, 37.19], [-2.11, 6.47, 37.19], [1.82, 2.44, 35.0], [-0.28, 8.23, 35.0], [-2.12, 4.28, 35.0], [3.65, 6.38, 35.0], [0.77, 5.33, 35.0], [-4.99, 5.33, 35.01], [-0.38, 2.5, 32.84], [-2.08, 6.49, 32.84], [1.92, 8.13, 32.82], [3.6, 4.2, 32.84], [0.77, 5.39, 31.47], [-5.02, 5.3, 31.74], [-2.13, 8.24, 31.42], [-2.1, 2.39, 31.38], [1.8, 2.29, 30.08], [-2.24, 4.21, 30.04], [-0.37, 8.25, 30.09], [3.93, 6.43, 30.03], [-0.37, 2.71, 28.01], [-2.17, 6.5, 28.15], [0.75, 5.55, 27.95]], "largest_force_eV_per_A": 0.02}, "run_times": ["structure search with the learned potential PET-MAD and D3 (154 atoms): 355 s on 16 vCPUs (AMD EPYC).", "r²SCAN+rVV10 potentials and edges of a bulk crystal in our DFT code, 2 runs (18 to 20 atoms): 9 to 13 s each on 16 vCPUs (AMD EPYC).", "HSE06 band edges of a bulk crystal in our DFT code (20 atoms): 32 s on 60 vCPUs (AMD EPYC).", "HSE06 band edges of a bulk crystal in our DFT code (18 atoms): 25 s on 16 vCPUs (Intel Xeon).", "r²SCAN+rVV10 relaxation of a slab in our DFT code, 5 runs (54 to 154 atoms): 42 to 522 s each on 16 vCPUs (AMD EPYC, Intel Xeon).", "r²SCAN+rVV10 single point of a slab in our DFT code, 5 runs (54 to 154 atoms): 63 to 384 s each on 16 vCPUs (AMD EPYC, Intel Xeon)."]}